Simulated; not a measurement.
{"property": "how strain changes a point defect's energies", "host": "bixbyite In2O3", "formula": "In2O3", "defect": "Si on a site of In", "symbol": "Si_In", "method": "Plane-wave PAW DFT, in a supercell of 160 sites with one k-point away from Γ, Gaussian smearing of 0.01 eV and no symmetry, at 0 K and without vibrations, dispersion or spin–orbit coupling. Each charge starts from its own lowest site, structure and spin, which a search of many sites, rebonded shapes and random moves had found in r²SCAN and HSE06, without strain and with an older build. HSE06 relaxed the atoms to 0.005 eV/Å without strain, and to 0.01 at each strain of the series. DD-r²SCAN and r²SCAN each moved the atoms again, without strain. Each method has its own lattice and elastic constants, and its cutoff's middle is 510 eV in HSE06, 570 eV in DD-r²SCAN and 570 eV in r²SCAN. DD-r²SCAN is a dielectric-dependent global hybrid on r²SCAN, whose 23.2% of exact exchange is the inverse of r²SCAN's optical permittivity. Each relaxed cell was searched for lower electronic states. A strained one starts from the unstrained structure and magnetic order, so another form may come lower under strain. Dipoles come from the stress less the perfect supercell's, averaged over the defect's own symmetry. Charged formation energies have Kumagai and Oba's correction, with r²SCAN's static permittivity and its slope in the strain. Their dipoles take the band edge's own slope, in place of the program's estimated offset.", "known_error": "Against measurements, and as a share of their mean size, HSE06 missed the volumes of 12 dopants in Si, Ge, GaAs and diamond by 20% on average, the pressure shifts of 16 levels in Si, Ge, GaAs and InP by 19%, and the traceless dipoles of 6 defects in Si and diamond by 26%, with every clear sign right. Most of those levels' shifts are largely the band's own. No other host was checked, and so no oxide or nitride.", "definitions": "Strain and stress are positive in tension. The conventional cell's a lies along x and its b in the plane of x and y, and tensors are listed as xx, yy, zz, yz, xz and xy. The elastic dipole is minus the formation energy's slope in the strain, with the atoms' chemical potentials fixed. The relaxation volume is that energy's slope in the pressure, where 1 Å³ is 6.24 meV/GPa. It's the crystal's change of volume at a fixed number of sites. An atom's listed neighbours are only its nearest, and may leave out bonds that are over about a tenth longer. A charged defect's values depend on where its electrons go, and have the Fermi level tied to the valence band's top unless they name the conduction band. Where a strain splits either edge, dipoles and slopes take its mean, while the series takes the highest valence state and the lowest conduction one. Under biaxial strain the crystal is a film on the named plane with a free face, and under uniaxial stress a bar along the named direction with free sides, both by linear elasticity. Slopes are for the printed orientation under each equivalent plane or direction. The series takes at each sign the one that lowers the energy most, as if the defect could turn. The values hold only for the printed form and its copies under the host's symmetry. Any form on an unlike site or along an unlike bond wasn't strained, though it can lie close in energy and have slopes of the other sign.", "notes": [], "host_crystal": {"space_group": "Ia-3", "a_b_c_Å": {"HSE06": [10.139, 10.139, 10.139], "DD-r²SCAN": [10.079, 10.079, 10.079], "r²SCAN": [10.157, 10.157, 10.157]}, "volume_per_atom_Å3": {"HSE06": 13.03, "DD-r²SCAN": 12.8, "r²SCAN": 13.1}, "bulk_modulus_GPa": {"HSE06": 171, "DD-r²SCAN": 186, "r²SCAN": 169}, "elastic_constants_in_HSE06_GPa": {"C11": 260, "C12": 127, "C44": 67}, "band_gap_eV": {"HSE06": 2.64, "DD-r²SCAN": 3.67, "r²SCAN": 1.67}, "gap_under_pressure_meV_per_GPa": {"HSE06": 37.1, "DD-r²SCAN": 35.6, "r²SCAN": 33.7}, "dipole_to_add_per_unit_charge_for_the_conduction_band_in_HSE06_eV": [6.3, 6.3, 6.3, 0.0, 0.0, 0.0]}, "states": [{"charge": 1, "net_spin_μB": 0, "structure_in_HSE06": {"point_group_within_0.1_Å": "-3", "in_words": "One Si has 6 O at 1.86 Å, and lies on a site of In, which in the perfect crystal has 6 neighbours at a mean 2.18 Å. The host's other largest moves are O by 0.35 Å, O by 0.35 Å, O by 0.35 Å and O by 0.35 Å.", "nearest_atoms_Å": ["Si 0.00 0.00 0.00", "O 1.21 0.73 1.21", "O -0.73 -1.21 1.21", "O -1.21 -0.73 -1.21", "O -1.21 1.21 0.73", "O 1.21 -1.21 -0.73", "O 0.73 1.21 -1.21"]}, "Bader_charges_and_volumes_in_HSE06": "Si +3.25 e and 3.0 Å³; the perfect host's In +1.97 e and 12.1 Å³; the perfect host's O -1.32 e and 13.6 Å³", "elastic_dipole_eV": {"HSE06": [-16.8, -16.8, -16.8, -1.7, 1.7, -1.7], "DD-r²SCAN": [-18.0, -18.0, -18.0, -1.6, 1.6, -1.6], "r²SCAN": [-16.6, -16.6, -16.6, -1.5, 1.5, -1.5]}, "relaxation_volume_Å3": {"HSE06": -15.8, "DD-r²SCAN": -15.5, "r²SCAN": -15.7}, "relaxation_volume_with_the_Fermi_level_at_the_conduction_band_Å3": {"HSE06": -9.8, "DD-r²SCAN": -9.8, "r²SCAN": -10.3}, "slopes_of_the_formation_energy": {"meV_per_%_of_biaxial_strain": {"(0 0 1), (0 1 0), (1 0 0)": {"HSE06": 173, "DD-r²SCAN": 178, "r²SCAN": 166}}, "meV_per_%_of_strain_under_uniaxial_stress": {"[1 1 0], [1 0 -1], [0 1 1]": {"HSE06": 81, "DD-r²SCAN": 83, "r²SCAN": 76}, "[1 -1 0], [1 0 1], [0 1 -1]": {"HSE06": 36, "DD-r²SCAN": 40, "r²SCAN": 37}}}}], "agreement_of_the_methods": "Each of the defect's volumes and slopes has 3 methods. Of the 5 that aren't close to zero, they agree on every sign, and their range is a median 7% of the largest size.", "series_in_HSE06": {"hydrostatic_pressure": {"volume_change_%": [-1.5, 0.0, 1.5], "pressure_GPa": [2.66, 0.0, -2.47], "band_gap_eV": [2.734, 2.637, 2.543], "charge_+1": {"change_in_formation_energy_meV": [-259, 0, 245], "the_same_at_the_conduction_band_meV": [-162, 0, 150], "mean_distance_from_Si_to_its_6_nearest_O_Å": [1.853, 1.861, 1.868]}}, "biaxial_strain_on_(0 0 1)_unless_another_is_named": {"strain_%": [-2.0, -1.0, 0.0, 1.0, 2.0], "stress_GPa": [-5.54, -2.7, 0.0, 2.56, 4.99], "volume_change_per_unit_strain": 1.02, "band_gap_eV": [2.72, 2.685, 2.637, 2.558, 2.467], "rise_of_the_valence_top_beyond_its_mean_slope_meV": [38, 15, 0, 13, 33], "charge_+1": {"change_in_formation_energy_meV": [-314, -159, 0, 181, 362], "the_same_at_the_conduction_band_meV": [-232, -111, 0, 102, 191], "mean_distance_from_Si_to_its_6_nearest_O_Å": [1.85, 1.856, 1.861, 1.866, 1.871]}}, "uniaxial_stress_along_[1 1 0]_unless_another_is_named": {"strain_%": [-1.0, 0.0, 1.0], "stress_GPa": [-1.81, 0.0, 1.74], "volume_change_per_unit_strain": 0.35, "band_gap_eV": [2.654, 2.637, 2.612], "rise_of_the_valence_top_beyond_its_mean_slope_meV": [5, 0, 3], "charge_+1": {"direction": ["[1 1 0]", null, "[1 -1 0]"], "change_in_formation_energy_meV": [-76, 0, 36], "the_same_at_the_conduction_band_meV": [-60, 0, 11], "mean_distance_from_Si_to_its_6_nearest_O_Å": [1.859, 1.861, 1.862]}}}, "run_times": ["HSE06 relaxation and search for lower states of the perfect supercell, in the DFT code (160 atoms): 33 s on one H200.", "HSE06 relaxation and search for lower states, in the DFT code (160 atoms): 39 s on one H200.", "HSE06 relaxations and searches for lower states under strain of the perfect supercell, in the DFT code (160 atoms): 53 s on one H100.", "HSE06 relaxations and searches for lower states under strain of the perfect supercell, in the DFT code, 3 runs (160 atoms): 62 to 116 s each on one H200.", "HSE06 relaxations and searches for lower states under strain, in the DFT code (160 atoms): 209 s on one H200.", "DD-r²SCAN relaxation and search for lower states of the perfect supercell, in the DFT code (160 atoms): 50 s on one H100.", "DD-r²SCAN relaxation and search for lower states, in the DFT code (160 atoms): 60 s on one H200.", "r²SCAN relaxation and search for lower states of the perfect supercell, in the DFT code (160 atoms): 91 s on 16 vCPUs (AMD EPYC).", "r²SCAN relaxation and search for lower states, in the DFT code (160 atoms): 164 s on 16 vCPUs (AMD EPYC)."]}